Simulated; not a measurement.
{"film": "amorphous In–Zn oxide (In:Zn = 1:2)", "defect": "two H in an oxygen vacancy", "series": "Pairs of H in oxygen vacancies in amorphous In–Zn oxide (In:Zn = 1:2), from site to site", "method": "Plane-wave PAW DFT in our DFT code, at the one k-point (¼, ¼, ¼) and at the film's own fixed lattice. r²SCAN found the structures, with the middle of a smooth cutoff at 330 eV in the searches and then at 540 eV. HSE06, DD-PBE0 and HISS are single points at those structures, at 510 eV. DD-PBE0 has 1/ε∞ = 0.249 of exact exchange, by the film's calculated ε∞, and HISS is a double range-separated hybrid. An even number of electrons was relaxed without spin, and then tested for a lower magnetic state in r²SCAN, but in the hybrids only at saddles with a narrow gap. \"HSE06, relaxed\" is no single point, but has each structure converged again in HSE06. At each charge DFT relaxed starting structures about the site, and for a full shell that stayed there a learned potential proposed more. The lowest form at the site was taken, which needn't be the lowest in the cell. Where hops were searched, it then settled, step by step, into any lower minimum that it reaches with its electrons kept, either over less than 0.2 eV or, if that minimum is no hop away, by a way no higher than its lowest hop. Values are for the settled form unless they say otherwise. At charge 0 only forms with both H on metals were searched, and others may lie lower. At +2, which was searched less widely, the pair is H₂, or one H on metal with a hydroxyl near it. A hop moves an O or H by over 1.5 Å to another site, or changes what an H is bonded to. It keeps any trapped electrons at every minimum and saddle on its way, and in r²SCAN has a barrier back of at least 0.15 eV. Its barrier is r²SCAN's highest saddle over the start, with no zero-point energy or correction for images. Where it has several, those within 0.1 eV of that one were tested too, and some lower ones, as where its prefactor is large. Its rate adds the waiting time over any of them that lengthens the wait by a quarter or more in some method. An untested one may still be the slowest. A rate is along that one way, and counts no time in any minimum but the start. A hop's end may fall further. A single hop may be undone, so these aren't the activation energies of diffusion. Climbing-image nudged elastic bands (NEBs) ran towards the likeliest neighbouring minima. A saddle was sought at each hump, and any that converged was relaxed down both sides, until saddles, or NEBs with no hump, joined the two ends, or a few rounds had run. The lowest hops found are given, with each sort of end in turn. Rates are from harmonic transition-state theory with quantum modes and no thermal expansion, times Skodje and Truhlar's tunnelling factor for a parabolic barrier. A prefactor is one saddle's rate divided by exp(−barrier/kT), so it includes the zero-point energy, which the barrier leaves out. Every method's rate has r²SCAN's prefactor, in which any other mode within 15 cm⁻¹ of zero counts as 15. The modes are the whole cell's, at the lower cutoff. Structures and charges are r²SCAN's. In, Ga and Zn count as bonded to O within 2.65, 2.35 and 2.5 Å, and to H within 2.45, 2.2 and 2.25. A bond to O is broken or made if it passes that by 0.15 Å on both sides. Coordinates are in Å from the O, the vacant site, the H or the middle of two H.", "film's_making": "The film is modelled by 7 cubic, periodic and stoichiometric cells of 156 atoms, with no surface and no hydrogen of their own. A learned potential cooled each from a melt, at 10 K/ps from 1,900 to 700 K, at no pressure. 1 more of this film's cells was dropped for beginning to crystallise. r²SCAN relaxed the cells to zero pressure, though a cube keeps a shear stress of about 1 GPa, and aged them: it put a vacancy (neutral, and +2) or a proton at each O, or a hydride beside each metal atom, relaxed, undid that and relaxed again, and kept any form that was over 0.04 eV lower with no O–O or metal–metal bond. A wider search can still find lower ones. A sputtered or ALD film isn't made so, and its structure may differ.", "known_errors": "At 34 sites r²SCAN's search was repeated with twice the effort and another seed. Of their 50 lowest barriers, 37 stayed within 0.05 eV. The rest moved by a median of 24%, and three several-fold, mostly as the defect began in another form. At the full cutoff and with opposite finite differences, 12 hops' r²SCAN prefactors moved by 0.08 of a decade (root mean square; 20%), but the harmonic approximation itself wasn't tested. Converged again in cells eight times as large, in r²SCAN at the lower cutoff, 61 barriers moved by 0.10 eV (root mean square; 12% of their mean), and most where the defect rearranges the film widely. Nine more had saddles whose filled level lay over r²SCAN's conduction edge or within 0.3 eV of it, and at least four of those ionised. Even with their electrons kept at the defect, the nine fell by 25% on average (17% in HSE06 at those structures), and two by over 75%. At the same structures, 31 r²SCAN barriers differed in VASP by 0.05 eV (root mean square; 6%). Against the RPA at the same structures, 36 barriers of defects with H were on average 12% lower in r²SCAN, and 7 to 8% in HSE06 and DD-PBE0, while HISS's scattered by 12%. For 24 of bare vacancies, the root mean square difference was 5% in HSE06 and DD-PBE0, 10% in r²SCAN and 14% in HISS.", "lab_check": "We found no measured barrier or rate that is known to be this defect's, so these values are unchecked. Models of films' anneals and transistors' drift that were built on like calculations have missed their tests against measurements.", "cell": {"atoms": "In24 Zn48 O84", "side_Å": 12.48, "film's_density_g/cm³": 6.17}, "site": "cell 4, site 146 (In2Zn), an O that was chosen at random, apart from its cell's others", "charges": [{"charge": "0", "start": {"vacant_O_site_in_the_perfect_film": {"its_metals_(and_how_many_O_each_has)": "Zn at 1.88 Å (4 O), In at 2.03 Å (5 O), In at 2.05 Å (5 O)", "Bader_charge_e": -1.28, "electron's_potential_energy_over_the_mean_at_O_eV": -0.01}, "hydrogen_is": "two H on metals", "hydrogen": [{"nearest_O_Å": 2.718, "its_metals": "Zn at 1.68 Å (3 O), In at 1.86 Å (4 O)", "other_H_Å": 2.839, "Bader_charge_e": -0.44}, {"nearest_O_Å": 2.563, "its_metals": "Zn at 1.66 Å (4 O), In at 1.84 Å (4 O)", "other_H_Å": 2.839, "Bader_charge_e": -0.42}]}, "search": "61 relaxations at neighbouring places, 22 NEBs and 27 saddles", "ionising": "It can give electrons to the conduction band, as it becomes one H on metal and a hydroxyl. In r²SCAN the lowest such way found has its top 1.52 eV over the start. That is only an upper bound, and has no rate, since the band lies well over its true edge at this k-point.", "hops": [{"hop": "H moves among the metals", "saddles_on_the_way": 2, "at_the_highest": "a rearrangement on the way", "H_moves_Å": [1.8, 2.41], "film's_change": {"furthest_move": "O by 1.50 Å", "move_over_0.5_Å": "2 O and 1 Zn", "bonds_broken": "1 In–O and 1 Zn–O", "bonds_made": "2 In–O and 1 Zn–O"}, "saddle": {"its_unstable_mode_moves_most": "H", "hydrogen": [{"nearest_O_Å": 2.545, "its_metals": "Zn at 1.74 Å (3 O), Zn at 1.92 Å (3 O)", "other_H_Å": 2.473, "Bader_charge_e": -0.47}, {"nearest_O_Å": 2.702, "its_metals": "In at 1.96 Å (4 O), In at 1.99 Å (4 O), Zn at 2.23 Å (3 O)", "other_H_Å": 2.473, "Bader_charge_e": -0.47}], "atoms_within_3.5_Å_of_the_moving_H_xyz": "H 0.00 0.00 0.00; Zn 1.56 0.55 -0.53; Zn -1.40 -1.06 0.78; In -0.73 0.10 -2.34; H 0.95 -0.94 -2.08; O -2.20 -0.81 -0.98; O 1.35 2.41 0.11; O 2.62 -0.05 0.96; O -1.95 0.10 2.22; Zn -1.07 1.86 2.08; O 1.20 -2.64 0.97; O -1.66 1.92 -1.74; Zn -0.42 2.99 -0.67; In 1.12 -2.65 -1.15; O 0.71 1.65 2.86", "imaginary_wavenumber_cm⁻¹": 129}, "end": {"hydrogen_is": "two H on metals", "hydrogen": [{"nearest_O_Å": 2.375, "its_metals": "Zn at 1.66 Å (3 O), In at 1.92 Å (4 O)", "other_H_Å": 2.275, "Bader_charge_e": -0.42}, {"nearest_O_Å": 2.687, "its_metals": "Zn at 1.65 Å (3 O), In at 1.84 Å (4 O)", "other_H_Å": 2.275, "Bader_charge_e": -0.44}]}, "end_over_the_start_eV": {"r²SCAN": 0.25, "HSE06": 0.2, "DD-PBE0": 0.2, "HISS": 0.14, "HSE06, relaxed": 0.19}, "barrier_eV": {"r²SCAN": 0.57, "HSE06": 0.51, "DD-PBE0": 0.51, "HISS": 0.55, "HSE06, relaxed": 0.51}, "barrier's_range_across_methods": {"eV": 0.06, "percent_of_their_mean": 12}, "zero-point_change_eV": -0.05, "rates": {"100 °C": {"prefactor_THz": 8.3, "log10_of_the_rate_per_second": {"r²SCAN": 5.2, "HSE06": 6.1, "DD-PBE0": 6.0, "HISS": 5.6, "HSE06, relaxed": 6.0}, "range_in_decades": 0.9, "H's_rate_over_D's": 1.9}, "250 °C": {"prefactor_THz": 5.1, "log10_of_the_rate_per_second": {"r²SCAN": 7.2, "HSE06": 7.8, "DD-PBE0": 7.8, "HISS": 7.5, "HSE06, relaxed": 7.8}, "range_in_decades": 0.6, "H's_rate_over_D's": 1.5}, "400 °C": {"prefactor_THz": 4.1, "log10_of_the_rate_per_second": {"r²SCAN": 8.3, "HSE06": 8.8, "DD-PBE0": 8.8, "HISS": 8.5, "HSE06, relaxed": 8.8}, "range_in_decades": 0.5, "H's_rate_over_D's": 1.4}}}, {"hop": "from two H on metals to one H on metal and a hydroxyl", "saddles_on_the_way": 1, "H_moves_Å": [0.23, 1.52], "film's_change": {"furthest_move": "Zn by 0.80 Å", "move_over_0.5_Å": "1 Zn and 1 O", "bonds_broken": "1 Zn–O", "bonds_made": "1 In–O and 1 Zn–O"}, "saddle": {"its_unstable_mode_moves_most": "H", "hydrogen": [{"nearest_O_Å": 2.673, "its_metals": "Zn at 1.69 Å (3 O), In at 1.92 Å (5 O), In at 2.39 Å (4 O)", "other_H_Å": 2.889, "Bader_charge_e": -0.47}, {"nearest_O_Å": 1.518, "its_metals": "Zn at 1.84 Å (4 O), In at 2.16 Å (4 O), Zn at 2.18 Å (4 O)", "other_H_Å": 2.889, "Bader_charge_e": -0.04}], "atoms_within_3.5_Å_of_the_moving_H_xyz": "H 0.00 0.00 0.00; O -1.10 1.04 -0.09; Zn 0.67 -1.22 -1.20; In 1.93 -0.23 0.94; Zn 0.60 2.00 -0.63; O 1.25 1.75 1.35; O 0.73 0.92 -2.28; O -1.21 -1.54 -1.68; Zn -2.25 0.62 -1.63; H -1.11 0.12 2.66; In -2.52 0.44 1.40; Zn 0.08 1.30 2.83; O 1.37 -1.84 2.22; O 1.12 -3.10 -0.60; O -2.34 -2.02 1.58", "imaginary_wavenumber_cm⁻¹": 1206}, "end": {"hydrogen_is": "one H on metal and a hydroxyl", "hydrogen": [{"nearest_O_Å": 2.675, "its_metals": "Zn at 1.68 Å (3 O), In at 1.87 Å (5 O)", "other_H_Å": 2.929, "Bader_charge_e": -0.46}, {"nearest_O_Å": 0.978, "next_O_Å": 2.27, "between_those_O_Å": 3.01, "nearest_O's_metals": "Zn at 2.02 Å (4 O), Zn at 2.22 Å (4 O), In at 2.25 Å (5 O)", "other_H_Å": 2.929, "Bader_charge_e": 0.54}], "trapped_electrons": {"of_the_highest_filled_level": "In with 4 O has 16% (and gains 0.59 e), Zn with 4 O has 13% (and gains 0.28 e)", "closest_of_those_metals": "In–Zn at 2.61 Å, against 2.96 in the perfect film"}}, "end_over_the_start_eV": {"r²SCAN": -0.11, "HSE06": -0.14, "DD-PBE0": -0.12, "HISS": 0.02, "HSE06, relaxed": -0.15}, "barrier_eV": {"r²SCAN": 0.99, "HSE06": 1.04, "DD-PBE0": 1.05, "HISS": 1.24, "HSE06, relaxed": 1.05}, "barrier's_range_across_methods": {"eV": 0.25, "percent_of_their_mean": 23}, "zero-point_change_eV": -0.06, "rates": {"100 °C": {"prefactor_THz": 27.0, "log10_of_the_rate_per_second": {"r²SCAN": 0.1, "HSE06": -0.7, "DD-PBE0": -0.8, "HISS": -3.3, "HSE06, relaxed": -0.8}, "range_in_decades": 3.4, "H's_rate_over_D's": 4.2}, "250 °C": {"prefactor_THz": 9.1, "log10_of_the_rate_per_second": {"r²SCAN": 3.5, "HSE06": 2.9, "DD-PBE0": 2.8, "HISS": 1.0, "HSE06, relaxed": 2.8}, "range_in_decades": 2.4, "H's_rate_over_D's": 2.4}, "400 °C": {"prefactor_THz": 6.0, "log10_of_the_rate_per_second": {"r²SCAN": 5.4, "HSE06": 5.0, "DD-PBE0": 4.9, "HISS": 3.5, "HSE06, relaxed": 4.9}, "range_in_decades": 1.9, "H's_rate_over_D's": 1.9}}, "notes": ["At the end, in r²SCAN and HSE06, the highest filled level lies over the conduction edge or within 0.3 eV of it, so in a larger cell the band may take its electrons."]}, {"hop": "from two H on metals to H₂", "saddles_on_the_way": 1, "H_moves_Å": [1.98, 1.06], "film's_change": {"furthest_move": "O by 1.37 Å", "move_over_0.5_Å": "1 O", "bonds_broken": "1 Zn–O", "bonds_made": "1 In–O and 1 Zn–O"}, "saddle": {"its_unstable_mode_moves_most": "H", "hydrogen": [{"nearest_O_Å": 2.501, "its_metals": "Zn at 2.02 Å (3 O), In at 2.06 Å (4 O)", "other_H_Å": 1.107, "Bader_charge_e": -0.17}, {"nearest_O_Å": 2.569, "its_metals": "Zn at 1.93 Å (4 O), In at 2.03 Å (4 O)", "other_H_Å": 1.107, "Bader_charge_e": -0.31}], "atoms_within_3.5_Å_of_the_moving_H_xyz": "H 0.00 0.00 0.00; H 0.64 -0.39 -0.82; Zn 0.45 1.33 1.46; In -1.88 0.81 0.15; O 1.80 1.74 0.04; In 2.56 -0.21 -0.18; In -0.13 -2.20 1.53; O -0.87 2.08 -1.47; O 1.90 -1.80 0.99; O -1.86 -2.09 0.36; Zn 1.22 -1.05 -2.54; Zn 1.12 2.08 -1.86; O -2.79 -0.13 -1.57; O 1.23 0.63 3.09; O -0.56 -1.79 -2.91", "imaginary_wavenumber_cm⁻¹": 1049}, "end": {"hydrogen_is": "H₂", "hydrogen": [{"nearest_O_Å": 2.512, "other_H_Å": 0.75, "Bader_charge_e": -0.1}, {"nearest_O_Å": 1.967, "its_metals": "Zn at 2.09 Å (4 O)", "other_H_Å": 0.75, "Bader_charge_e": 0.03}], "trapped_electrons": {"of_the_highest_filled_level": "Zn with 3 O has 16% (and gains 0.42 e), In with 4 O has 15% (and gains 0.61 e)", "closest_of_those_metals": "Zn–In at 2.60 Å, against 3.23 in the perfect film"}}, "end_over_the_start_eV": {"r²SCAN": 0.32, "HSE06": 0.29, "DD-PBE0": 0.29, "HISS": 0.35, "HSE06, relaxed": 0.29}, "barrier_eV": {"r²SCAN": 1.09, "HSE06": 1.2, "DD-PBE0": 1.22, "HISS": 1.44, "HSE06, relaxed": 1.2}, "barrier's_range_across_methods": {"eV": 0.35, "percent_of_their_mean": 29}, "zero-point_change_eV": -0.11, "rates": {"100 °C": {"prefactor_THz": 240.0, "log10_of_the_rate_per_second": {"r²SCAN": -0.4, "HSE06": -1.9, "DD-PBE0": -2.1, "HISS": -5.1, "HSE06, relaxed": -1.8}, "range_in_decades": 4.7, "H's_rate_over_D's": 4.0}, "250 °C": {"prefactor_THz": 79.0, "log10_of_the_rate_per_second": {"r²SCAN": 3.4, "HSE06": 2.3, "DD-PBE0": 2.2, "HISS": 0.0, "HSE06, relaxed": 2.3}, "range_in_decades": 3.4, "H's_rate_over_D's": 2.4}, "400 °C": {"prefactor_THz": 49.0, "log10_of_the_rate_per_second": {"r²SCAN": 5.5, "HSE06": 4.7, "DD-PBE0": 4.6, "HISS": 2.9, "HSE06, relaxed": 4.7}, "range_in_decades": 2.6, "H's_rate_over_D's": 2.0}}}]}], "note_on_the_runs": "A run of rough relaxations has up to four, with the time of all and the steps of the longest.", "run_times": ["rough r²SCAN relaxations of a search, in our DFT code, 16 runs (157 atoms): 289 to 1,239 s each on 4 vCPUs (AMD EPYC, Intel Xeon).", "rough r²SCAN bands, with their saddles and descents, in our DFT code, 22 runs (157 atoms): 211 to 6,113 s each on 4 vCPUs (AMD EPYC, Intel Xeon).", "r²SCAN saddle search and single point, in our DFT code, 4 runs (157 atoms): 191 to 420 s each on 8 vCPUs (AMD EPYC, Intel Xeon).", "single points in HSE06, DD-PBE0, HISS, with the search for lower states, in our DFT code, 6 runs (157 atoms): 39 to 99 s each on one H100.", "HSE06 saddle search and single point, in our DFT code, 3 runs (157 atoms): 31 to 33 s each on one H100.", "r²SCAN relaxation and single point, in our DFT code, 3 runs (157 atoms): 172 to 367 s each on 8 vCPUs (AMD EPYC, Intel Xeon).", "HSE06 relaxation and single point, in our DFT code, 3 runs (157 atoms): 23 s each on one H100.", "the whole cell's rough r²SCAN force constants, by finite differences, in our DFT code, 4 runs (157 atoms): 161 to 186 s each on one H100."]}